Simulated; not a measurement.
{"property": "how strain changes a point defect's energies", "host": "zinc-blende GaAs", "formula": "GaAs", "defect": "Re on a site of Ga", "symbol": "Re_Ga", "method": "Plane-wave PAW DFT, in a supercell of 256 sites with one k-point away from Γ, Gaussian smearing of 0.01 eV and no symmetry, at 0 K and without vibrations, dispersion or spin–orbit coupling. Each charge starts from its own lowest site, structure and spin, which a search of many sites, rebonded shapes and random moves had found in r²SCAN and HSE06, without strain. HSE06 relaxed the atoms to 0.005 eV/Å without strain, and to 0.01 at each strain of the series. DD-r²SCAN and r²SCAN each moved the atoms again, without strain. Each method has its own lattice and elastic constants, and its cutoff's middle is 390 eV in HSE06, 450 eV in DD-r²SCAN and 450 eV in r²SCAN. DD-r²SCAN is a dielectric-dependent global hybrid on r²SCAN, whose 8.6% of exact exchange is the inverse of r²SCAN's optical permittivity. G₀W₀ gives only the slope of the host's gap, on r²SCAN's orbitals and lattice and among 6×6×6 k-points, and warned that its gap or screening isn't converged. Each relaxed cell was searched for lower electronic states, with an open shell's net spin held. A strained one starts from the unstrained structure and magnetic order, so another form may come lower under strain. Dipoles come from the stress less the perfect supercell's, averaged over the defect's own symmetry. Charged formation energies have Kumagai and Oba's correction, with r²SCAN's static permittivity and its slope in the strain. Their dipoles take the band edge's own slope, in place of the program's estimated offset.", "known_error": "Against measurements, and as a share of their mean size, HSE06 missed the volumes of 12 dopants in Si, Ge, GaAs and diamond by 20% on average, the pressure shifts of 16 levels in Si, Ge, GaAs and InP by 19%, and the traceless dipoles of 6 defects in Si and diamond by 26%, with every clear sign right. Most of those levels' shifts are largely the band's own. No other host was checked, and so no oxide or nitride.", "definitions": "Strain and stress are positive in tension. The conventional cell's a lies along x and its b in the plane of x and y, and tensors are listed as xx, yy, zz, yz, xz and xy. The elastic dipole is minus the formation energy's slope in the strain, with the atoms' chemical potentials fixed. The relaxation volume is that energy's slope in the pressure, where 1 Å³ is 6.24 meV/GPa. It's the crystal's change of volume at a fixed number of sites. An atom's listed neighbours are only its nearest, and may leave out bonds that are over about a tenth longer. A charged defect's values depend on where its electrons go, and have the Fermi level tied to the valence band's top unless they name the conduction band. Where a strain splits either edge, dipoles and slopes take its mean, while the series takes the highest valence state and the lowest conduction one. Under biaxial strain the crystal is a film on the named plane with a free face, and under uniaxial stress a bar along the named direction with free sides, both by linear elasticity.", "notes": ["At some strains the program doubted the state or energy of the charge +1 (changed_orbitals)."], "host_crystal": {"space_group": "F-43m", "gap_under_pressure_meV_per_GPa": {"G₀W₀": 123.9}}, "states": [{"charge": 1, "net_spin_μB": 1}, {"charge": 0, "net_spin_μB": 0}], "levels": [{"transition": "(+1/0)"}], "agreement_of_the_methods": "Each of the defect's volumes and slopes has 3 methods. Of the 6 that aren't close to zero, they agree on every sign, and their range is a median 19% of the largest size. They agree on the order of the charges' volumes.", "run_times": ["HSE06 relaxation and search for lower states of the perfect supercell, in the DFT code (256 atoms): 90 s on one H200.", "HSE06 relaxation and search for lower states, in the DFT code, 3 runs (256 atoms): 159 to 389 s each on one H100.", "HSE06 relaxations and searches for lower states under strain of the perfect supercell, in the DFT code, 3 runs (256 atoms): 169 to 311 s each on one H200.", "HSE06 relaxations and searches for lower states under strain, in the DFT code, 2 runs (256 atoms): 1,003 to 2,555 s each on one H100.", "DD-r²SCAN relaxation and search for lower states of the perfect supercell, in the DFT code (256 atoms): 122 s on one H200.", "DD-r²SCAN relaxation and search for lower states, in the DFT code, 2 runs (256 atoms): 178 to 391 s each on one H100.", "r²SCAN relaxation and search for lower states of the perfect supercell, in the DFT code (256 atoms): 281 s on 32 vCPUs (AMD EPYC).", "r²SCAN relaxation and search for lower states, in the DFT code, 2 runs (256 atoms): 1,573 to 2,969 s each on 32 vCPUs (AMD EPYC 9755)."]}